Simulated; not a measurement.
{"formula": "MnP3", "space_group": "Pnma", "property": "orbital make-up of the electronic states", "method": {"name": "r²SCAN, with Löwdin's projections of the states", "program": "our DFT code", "known_error": "In our tests on 61 crystals, our DFT code and VASP agreed within 0.05 eV on a centre and 1 point on a share nine times in ten, but another choice of orbitals often changes a share by 10 to 60% of itself, and typically moves a centre by 0.1 eV, or by 0.3 for an early metal's d and 0.7 for a metal's p."}, "notes": ["Our DFT code projects the states on free atoms' orbitals, made orthogonal by Löwdin's method, and our own script averages over energy, so counts and shares are approximate.", "A shell's centre is the mean energy of the middle 80% of its filled states, over all its element's atoms, and its marks are the means around their 10% and 90% points. Its count includes its share of the bonds, so a formally empty shell has one too.", "Energies are from the Fermi level, and states are counted down to −12 eV, or −17 for P 3p. A shell may have gaps between its marks, so its centre is a mean and needn't be a level. Weight in a distant band can pull a mark far out, and the centre too.", "Densities of states are of both spins, and are converged to about 5%, except beside narrow peaks and in dips. Those at the Fermi level are averaged over about 0.1 eV, so beside a steep edge they take in its tail.", "The rest of the states lies in shells that aren't named, such as most elements' outer s, or in no orbital, as between the atoms. Most metals' empty p shells aren't projected on, so their neighbours' counts and shares take in part of that weight.", "The remaining notes are on the crystal's structure and ground state.", "r²SCAN can give a metal moments that are too large, or that the real one lacks, and can choose the wrong order."], "caution": "The crystal's structure or ground state is in some doubt; see the notes after the results.", "structure": {"cell": {"a": 14.924, "b": 3.228, "c": 4.881}, "sites": [["Mn", "4c", 0.1516, 0.25, 0.1592], ["P", "4c", 0.0145, 0.25, 0.348], ["P", "4c", 0.2946, 0.25, 0.9728], ["P", "4c", 0.3799, 0.25, 0.3457]], "relaxed_in": "r²SCAN", "starting_structure": "a guess, made by putting other elements into another crystal's structure, and relaxing or resizing it with learned potentials"}, "values": {"filled_shells": {"Mn 3d": {"electrons_per_atom": 5.9, "centre_eV": -2.36, "lower_mark_eV": -4.9, "upper_mark_eV": -0.5}, "P 3p": {"electrons_per_atom": 3.5, "centre_eV": -4.56, "lower_mark_eV": -9.9, "upper_mark_eV": -1.7}}, "states_at_the_fermi_level_per_eV_per_atom": 0.4, "mean_states_per_eV_per_atom_in_ranges_from_the_fermi_level": {"−1.5 to 0 eV": 0.42, "−0.3 to 0 eV": 0.44, "0 to 0.3 eV": 0.34, "0 to 1.5 eV": 0.3}, "shares_at_the_fermi_level_percent": {"Mn 3d": 66, "P 3p": 25, "the rest": 9}, "states_at_the_fermi_level_per_eV_per_atom_of_its_element": {"Mn 3d": 1.06, "P 3p": 0.13}}, "ground_state": {"method": "r²SCAN", "program": "our DFT code", "energy_above_hull_meV_per_atom": 34, "magnetic_order": "antiferromagnetic"}, "notes_on_the_results": {"notes": ["Within 1.5 eV of the Fermi level the density of states, per eV and atom and averaged over about 0.1 eV, is highest (0.55) at the upper end of that range. Within 1.5 eV of the Fermi level it is lowest (0.12) at +0.90 eV.", "The remaining notes are on the crystal's structure and ground state.", "Learned potentials relaxed some other structures of this formula and put them higher, and DFT didn't calculate them, so one may still be lower."]}, "run_times": {"this_property": ["Our DFT code, r²SCAN single point with density of states (16 atoms, 231 k-points, 1,400-point k-mesh for the density of states, spin-polarised): 89 s on 16 vCPUs (AMD EPYC)."]}}